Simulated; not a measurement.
{"reaction": "IrCl(CO)3 + CH3OH → Ir(CH3O)(CO)3 + HCl", "what": "Protolysis in the gas: the CH3O of CH3OH takes the place of Cl on Ir, and that leaves with its H.", "about": "One reaction of two uncharged molecules in the gas. The first is a precursor for atomic layer or chemical vapour deposition, a fragment of one or the product of its earlier exchanges, and the other a co-reactant, etchant, by-product or radical that it may meet. Such reactions run where doses overlap, and are only analogues of those on a surface. The reaction was listed by rule, so the same pair may react faster in another way, and its molecules may never have been made. Each is taken as a monomer, though some, such as BH3 and many of Al's, dimerise. Formulas show which atoms are joined, and no multiple bonds.", "method": {"program": "PySCF 2.15.1, in Gaussian basis sets with density fitting. Elements beyond Kr have scalar-relativistic core potentials, and lighter ones no relativity.", "search": "The learned potential OrbMol-v2 searched each molecule's shapes, conformers and spins. It sought the path from random guesses with the bonds half made, and by drawing the free molecules together, and followed each saddle down on both sides. Isomers of one complex are taken to interconvert freely.", "structures": "The lowest few forms of each molecule and the lowest path's saddles were relaxed in ωB97X-D3(BJ), in def2-TZVP with def2-SVP on C and H. So were that path's intermediates, and the reactants' complex and the deepest one where the potential binds them by over 34 kJ/mol, in one whole spin. That functional also gave the harmonic vibrations (by finite differences), the dipoles, the Mayer bond orders and the Hirshfeld charges, whose free atoms are spherical, spin-restricted Hartree–Fock ones.", "energies": "Single points on those structures in def2-TZVPD, with no counterpoise correction. ωB97M-V is the main method, and each molecule has the spin that is lowest in it. Open shells are unrestricted, and so is a singlet saddle, pair's complex or molecule with a partly filled d shell, where ωB97X-D3(BJ) finds that lower. Those states were tested for stability only in that functional, from which the others start. The d⁰ molecules of Cr, Ru and Os were tested too, unless a doubt says otherwise, but are taken as open shells only where all four functionals prefer that by 8 kJ/mol or more, since exact exchange favours it. Other singlet molecules are restricted and untested. r²SCAN has no exact exchange, and usually puts barriers too low. Spin–orbit coupling is left out, but for the levels of free O, OH and halogen atoms, which are from separate first-order PBE0 runs in our DFT code.", "CCSD(T)": "On restricted Hartree–Fock orbitals with a frozen core, in def2-TZVPP, plus MP2's change on going to def2-QZVPP. It isn't extrapolated to a complete basis. Transition metals' outer s and p shells, and the d shells of Ga to Br and In to I, are correlated in these valence bases with no counterpoise correction, which overbinds their saddles and complexes (by up to 26 kJ/mol, or 39%, in a few tests in MP2).", "thermal_terms": "Ideal gases at 1 bar, of rigid rotors with unscaled harmonic vibrations, each in one conformer. The entropy of modes under about 100 cm⁻¹ is damped by Grimme's formula. All the methods share these terms.", "rates": "Transition-state theory from the free reactants over each saddle, with Eckart's tunnelling. That is in series with their meeting, as hard spheres 5 Å across, and with the products' parting, by detailed balance with such a meeting (or for a single product, with its falling apart at kT/h). They're forward rates, in the limit of high pressure, with any complex in a steady state. An error of 10 kJ/mol changes one eightfold at 300 °C. The shared entropies' error can be tenfold too, and isn't in the spread."}, "known_errors": ["Against measurements on small molecules, ωB97M-V missed three of our five marks. Its reaction enthalpies are off by 7 kJ/mol on average (8%) in 27 cases with no transition metal, which passed, and by 20 (24%) in 14 with one, which missed. Its 16 rates of abstraction are off threefold on average, which passed. Its 12 other rates are off twentyfold, and their changes between like cases by 106%, which missed. The worst are its only two of transition metals: Ti(NMe2)4 with NH3 is ten million times too slow, for no known reason, and Fe(CO)4 with H2, which changes spin, 20,000 times too fast. Its 20 activation energies are off by 7 kJ/mol (42%), which missed. In that order CCSD(T), which lacks that Ti case, is off by 6%, 16%, elevenfold, eightfold and 21%. Four more cases have no calculated rate. Nearly all the rates are of silanes and germanes, and none is of Mo, W, Ru, Rh or Ir, nor of an exchange between centres, a silylation, an addition to an oxo or a transfer of O.", "In 47 random cases with a rate, most of them small, a separate search from other random starts gave one over ten times higher in 1 (2%), by 300,000 times, and over ten times lower in 2.", "DFT refines only the potential's lowest saddle for a stage, unless that fails. "], "molecules": {"IrCl(CO)3": {"spin": "singlet", "reacting_bonds": ["Ir–Cl 2.33 Å, order 0.75"], "charges_e": ["Ir -0.00"], "dipole_D": 2.78, "symmetry_number": 2}, "CH3OH": {"spin": "singlet", "reacting_bonds": ["H–O 0.96 Å, order 0.98"], "dipole_D": 1.78, "symmetry_number": 1}, "Ir(CH3O)(CO)3": {"spin": "singlet", "reacting_bonds": ["Ir–O 1.97 Å, order 0.71"], "charges_e": ["Ir +0.04"], "dipole_D": 0.71, "symmetry_number": 1}, "HCl": {"spin": "singlet", "reacting_bonds": ["H–Cl 1.28 Å, order 0.99"], "dipole_D": 1.26, "symmetry_number": 1}}, "reaction_enthalpy_at_298_K_kJ_mol": {"ωB97M-V": 92.6, "PW6B95-D3(BJ)": 92.2, "PBE0-D3(BJ)": 92.8, "r²SCAN-D4": 80.1, "CCSD(T)": 86.9, "range": "12.7 kJ/mol, 14% of their mean size", "signs": "agree"}, "of_which_zero_point_kJ_mol": -10.8, "reaction_entropy_at_298_K_J_mol_K": -13.3, "ωB97M-V_reaction_free_energy_at_1_bar_kJ_mol": {"100 °C": 97.8, "200 °C": 99.3, "300 °C": 100.6, "400 °C": 101.9}, "paths": [{"whole_spin": "singlet", "tries": 64, "path": "The lowest found. A lower one may exist.", "stages": [{"no_barrier": "On the potential the free products can fall together into the reactants' complex with no barrier. ωB97X-D3(BJ) single points at 22 places on that approach, from +1 to -138 kJ/mol over those molecules in their lowest spins, show none over 4 kJ/mol, though one between two of them wouldn't show, and that functional and basis tend to bind more than ωB97M-V does."}], "lowest_complexes_found": [{"what": "the products' complex", "enthalpy_over_the_free_reactants_at_298_K_kJ_mol": {"ωB97M-V": 51.8, "PW6B95-D3(BJ)": 54.5, "PBE0-D3(BJ)": 44.4, "r²SCAN-D4": 33.1, "range": "21.4 kJ/mol, 47% of their mean size", "signs": "agree"}, "entropy_at_298_K_J_mol_K": -148.4, "parting": ["Ir–Cl 3.50 Å, order 0.05", "H–O 1.05 Å, order 0.69"], "forming": ["Ir–O 2.08 Å, order 0.43", "H–Cl 1.75 Å, order 0.37"], "charge_on_the_first_reactants_atoms_e": -0.11}]}], "rates": {"no_saddle": "The methods enter only by the reaction's free energy, so their agreement says nothing of the rate's error.", "°C": [100, 200, 300, 400], "log10_rate_constant_cm3_per_molecule_and_s": {"ωB97M-V": [-23.1, -20.3, -18.5, -17.2], "PW6B95-D3(BJ)": [-23.0, -20.3, -18.4, -17.2], "PBE0-D3(BJ)": [-23.1, -20.3, -18.5, -17.2], "r²SCAN-D4": [-21.3, -18.9, -17.3, -16.2], "CCSD(T)": [-22.3, -19.7, -18.0, -16.7], "range": [1.8, 1.4, 1.2, 1.0]}, "ωB97M-V_log10_chance_per_collision": [-13.7, -11.0, -9.2, -7.9], "ωB97M-V_limited_at_300_°C_by": "the products' parting, so this is only a ceiling, and the need to line up can make the real rate far lower"}, "run_times": ["search over shapes, conformers and spins, with the learned potential OrbMol-v2, 4 runs (2 to 12 atoms): 10 to 68 s each on 4 vCPUs (AMD EPYC).", "ωB97X-D3(BJ) relaxations and vibrations, and single points in four functionals, in PySCF (8 atoms): 3,676 s on 16 vCPUs (Intel Xeon).", "ωB97X-D3(BJ) relaxations and vibrations, and single points in four functionals, in PySCF, 2 runs (2 to 6 atoms): 8 to 31 s each on 4 vCPUs (AMD EPYC).", "ωB97X-D3(BJ) relaxations and vibrations, and single points in four functionals, in PySCF (12 atoms): 672 s on 8 vCPUs (AMD EPYC).", "search for a reaction's path, with the learned potential OrbMol-v2 (14 atoms): 288 s on 16 vCPUs (Intel Xeon).", "ωB97X-D3(BJ) single points along a path, in PySCF (14 atoms): 673 s on 8 vCPUs (AMD EPYC).", "ωB97X-D3(BJ) relaxation of a complex, its vibrations, and single points in four functionals, in PySCF (14 atoms): 2,167 s on 8 vCPUs (AMD EPYC).", "CCSD(T) in a triple-zeta basis, and MP2 in that and a quadruple-zeta one, in PySCF, 2 runs (8 to 12 atoms): 1,254 to 1,968 s each on 16 vCPUs (AMD EPYC).", "CCSD(T) in a triple-zeta basis, and MP2 in that and a quadruple-zeta one, in PySCF, 2 runs (2 to 6 atoms): 4 to 21 s each on 4 vCPUs (AMD EPYC)."]}